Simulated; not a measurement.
{"material": "Fm-3m Co₂FeAl(110) on Fd-3m Si(110)", "family": "metals on semiconductors and insulators", "design": {"substrate": "Si", "film": "Co2FeAl", "fit": 1}, "method": "One abrupt interface between two stoichiometric slabs in vacuum, at 0 K, with the film strained to the substrate. Indices are on the axes of each space group's standard setting. Each crystal was relaxed beforehand in r²SCAN+rVV10 in VASP. The learned potential PET-MAD ranked its faces and endings, and with D3 chose the arrangement, and but for magnetic metals and some other magnets set the film's thinning and inner displacements and each slab's far face, which DFT holds as they are. r²SCAN+rVV10 in our DFT code (PAW, 480 eV, dipole correction) relaxed up to 6 Å on each side of the interface, and the same atoms of each slab alone, for up to three pairs of endings. The values are those of the pair with the highest work of separation less the cost of its two cuts, which is the potential's less what the bare slabs gain in DFT. Band edges are those of the unstrained bulk crystals in HSE06, plus any spin–orbit shift from r²SCAN in VASP, lined up by the atoms' potentials in each slab's middle, and followed to the interface along any field there.", "check_against_measurements": {"summary": "The barriers were compared with published measurements on 249 pairs, whatever face was measured and with a pair's two barriers related by its measured gap, and were 0.45 eV off for electrons and 0.53 for holes (root mean square), with the largest misses on wide gaps. Their differences between two substrates under one metal beat predicting none, though for electrons only narrowly without the gaps of over 5 eV, but those between two metals on one substrate didn't: they were 0.44 eV off against 0.38, though 70% of those measured at 0.2 eV or more had the right sign. The works were compared with those of 62 pairs, mostly from liquid drops on ceramics or glass and then raised by 28% (the median by which the solid metals' calculated surface energies exceed their liquids' measured surface tensions), and were 0.76 J/m² too high on average, most of all on nitrides, SiC and diamond, and their differences were worse than predicting none (1.04 against 0.54 J/m²). The dipole is unchecked. Where two metals' barriers were calculated to differ by 0.65 eV or more, the measured difference was typically a third of that, so a ranking of metals is the calculation's, and may not hold in real contacts. The 25 electron barriers that were calculated at 0.6 eV or less, with 1.5 eV or more for holes, were 0.5 eV too low on average. About a fifth of the library was added after this comparison: most of its magnets, ordered alloys and semimetals, every crystal of over 24 atoms, and those with Pr, Nd or a noble gas. Eleven electron barriers with those metals, seven of them Cr's, were then 0.77 eV off, or 0.43 without Cr on BN, which was 2.2 eV too low. Three more were stopped unfinished.", "properties": {"electron barrier": {"bar": "missed, with an error in a change of substrate of 0.63 eV, against a bar of 0.40 and 1.31 for predicting no change", "least_change_taken_as_resolved": "0.65 eV"}, "hole barrier": {"bar": "missed, with an error in a change of substrate of 0.80 eV, against a bar of 0.40 and 1.71 for predicting no change", "least_change_taken_as_resolved": "0.8 eV"}}, "failed": {"a barrier's change between two metals on one substrate": "an error of 0.44 eV, against a bar of 0.40 and 0.38 for predicting no change", "work of separation": "an error in a change of 1.04 J/m², against a bar of 0.45 and 0.54 for predicting no change"}}, "known_limit": "Against measurements of liquid metals on crystals with a gap, this method's works of separation did worse than predicting no change. They are those of ideal, clean faces, and can be many times the measured ones, above all on diamond, SiC and nitrides. Our DFT code often warns that a k-mesh, which is shifted off Γ, lacks the crystal's symmetry. For 107 bulk crystals with that warning, the HSE06 gaps were within 0.1 eV of VASP's. Its effect on the slabs is untested.", "warnings": ["Nothing tests how far the two crystals would react in time, or whether this interface could be grown. Other faces, endings or oxygen contents can give very different values."], "caution": "Some of these results are doubtful; see the notes after them.", "substrate": {"formula": "Si", "space_group": "Fd-3m", "lattice_lengths_A": [5.431, 5.431, 5.431], "face": "(110)", "cells_in_the_ending": 1, "outer_planes_before_relaxing": "Si₂, Si₂ at 1.9 Å", "hse06_gap_eV": 1.12, "r2scan_rvv10_gap_without_spin_orbit_coupling_eV": 0.72, "spin_orbit_coupling_included": false, "bare_ionisation_energy_eV": 5.53, "bare_electron_affinity_eV": 4.41}, "film": {"formula": "Co2FeAl", "space_group": "Fm-3m", "lattice_lengths_A": [5.644, 5.644, 5.644], "face": "(110)", "cells_in_the_ending": 1, "outer_planes_before_relaxing": "Co₂FeAl, Co₂FeAl at 2.0 Å", "on_the_relaxed_bare_face": "each element's outermost atom lies at a depth of 0.0 Å for Al, 0.1 Å for Co and 0.2 Å for Fe", "note": "The lattice lengths are the unstrained crystal's, and the bare levels the strained film's.", "bare_work_function_eV": 4.88}, "fit": "1 cell of Co₂FeAl(110) on 1 of Si(110), with [1-10] along [1-10], in 20.9 Å² and 50 atoms; the film is strained by −3.8% and −3.8% in the plane and +4.2% along its normal", "values": {"electron_barrier_eV": 0.49, "hole_barrier_eV": 0.62, "work_of_separation_J_per_m2": 3.74, "shortest_distance_across_A": 2.21, "interface_dipole_eV": -0.03}, "standard_errors": {}, "definitions": {"electron_barrier_eV": "The substrate's conduction edge less the Fermi level.", "hole_barrier_eV": "The Fermi level less the substrate's valence edge.", "work_of_separation_J_per_m2": "The energy to part the interface into two relaxed slabs, with the film still strained.", "shortest_distance_across_A": "The shortest distance between an atom of the substrate and one of the film.", "interface_dipole_eV": "How far joining raises the film's levels against the substrate's, from where a common vacuum level puts them."}, "search": ["the learned potential PET-MAD, with D3's dispersion, relaxed 32 placings, and has a work of separation of 3.56 J/m² for this one", "Si ends, before relaxing and in one cell of its face, in Si₂, Si₂ at 1.9 Å", "Co₂FeAl ends, before relaxing and in one cell of its face, in Co₂FeAl, Co₂FeAl at 2.0 Å", "the far face of Si, away from the interface, is capped with hydrogen, which the count of atoms includes", "the potential has no spin, and was given Ni in place of Co and Cr in place of Fe", "in the search, ferromagnetic Co₂FeAl kept its bulk's structure throughout"], "other_endings": [], "bonding": "shortest distance across 2.21 Å (Co–Si, the film's atom first); contacts within 1.17 times their covalent radii and 0.7 Å of both atoms' shortest: Co–Si 19.2 per nm² at 2.21–2.68 Å, Fe–Si 14.4 per nm² at 2.38–2.67 Å, Al–Si 4.8 per nm² at 2.51 Å", "structure": {"cell_A": [[3.84, 0.0, 0.0], [0.0, 5.431, 0.0], [0.0, 0.0, 48.0]], "symbols": "Si Si Si Si Si Si Si Si Si Si Si Si Si Si Si Si Si Si Si Si Si Si Si Si H H Co Co Fe Al Co Co Fe Al Co Co Fe Al Co Co Fe Al Co Co Fe Al Co Co Fe Al", "substrate_atoms": 26, "positions_from_the_learned_potential_A": [[0.01, 1.35, 7.9], [1.93, 0.02, 7.9], [1.93, 4.08, 9.8], [0.01, 2.72, 9.8], [0.0, 1.36, 11.71], [1.92, 0.0, 11.72], [1.92, 4.07, 13.63], [0.0, 2.72, 13.63], [0.0, 1.36, 15.55], [1.92, 0.0, 15.55], [1.92, 4.07, 17.47], [0.0, 2.72, 17.47], [0.0, 1.36, 19.39], [1.92, 0.0, 19.39], [1.92, 4.07, 21.31], [0.0, 2.72, 21.31], [0.0, 1.36, 23.23], [1.92, 0.0, 23.23], [1.92, 4.06, 25.14], [3.84, 2.71, 25.14], [0.0, 1.35, 27.05], [1.93, 0.02, 27.04], [1.81, 4.09, 28.92], [3.81, 2.63, 29.01], [0.01, 2.22, 6.69], [1.93, 4.58, 6.69], [2.29, 4.28, 41.31], [2.29, 1.57, 41.31], [0.37, 0.21, 41.31], [0.37, 2.93, 41.31], [0.37, 1.57, 39.24], [0.37, 4.28, 39.24], [2.29, 2.93, 39.24], [2.29, 0.21, 39.24], [2.29, 4.28, 37.16], [2.29, 1.57, 37.16], [0.37, 0.21, 37.16], [0.37, 2.93, 37.16], [0.37, 1.57, 35.08], [0.37, 4.28, 35.08], [2.29, 2.93, 35.08], [2.29, 0.21, 35.08], [2.29, 4.28, 33.0], [2.29, 1.57, 33.0], [0.37, 0.21, 33.0], [0.37, 2.93, 33.0], [0.37, 1.57, 30.92], [0.37, 4.28, 30.92], [2.29, 2.93, 30.92], [2.29, 0.21, 30.92]], "relaxed_positions_A": [[0.01, 1.35, 7.9], [1.93, 0.02, 7.9], [1.93, 4.08, 9.8], [0.01, 2.72, 9.8], [0.0, 1.36, 11.71], [1.92, 0.0, 11.72], [1.92, 4.07, 13.63], [0.0, 2.72, 13.63], [0.0, 1.36, 15.55], [1.92, 0.0, 15.55], [1.92, 4.07, 17.47], [0.0, 2.72, 17.47], [0.0, 1.36, 19.39], [1.92, 0.0, 19.39], [1.92, 4.07, 21.31], [0.0, 2.72, 21.31], [0.0, 1.36, 23.23], [1.92, 0.0, 23.23], [1.92, 4.08, 25.14], [3.84, 2.72, 25.15], [0.01, 1.36, 27.08], [1.93, 0.01, 27.05], [1.93, 4.06, 28.93], [3.85, 2.51, 29.12], [0.01, 2.22, 6.69], [1.93, 4.58, 6.69], [1.96, 4.18, 41.19], [1.96, 1.47, 41.19], [0.04, 0.11, 41.19], [0.04, 2.83, 41.19], [0.04, 1.47, 39.11], [0.04, 4.18, 39.11], [1.96, 2.83, 39.11], [1.96, 0.11, 39.11], [1.96, 4.18, 37.03], [1.96, 1.47, 37.03], [0.04, 0.11, 37.03], [0.04, 2.83, 37.03], [0.03, 1.47, 34.99], [0.03, 4.18, 35.0], [1.95, 2.83, 35.0], [1.95, 0.11, 35.0], [1.95, 4.2, 32.93], [1.95, 1.48, 32.99], [0.03, 0.09, 32.96], [0.03, 2.87, 32.96], [0.03, 1.49, 31.08], [0.03, 4.2, 30.77], [1.95, 2.77, 30.94], [1.95, 0.19, 30.89]], "largest_force_eV_per_A": 0.052}, "notes_on_the_results": {"warnings": ["Alone, the slab of Si has states deep in its gap, as a face that isn't fully reconstructed does. Its bare levels, the dipole and the work may therefore be far from a real surface's, and so may the line-up where the crystals hardly bond."]}, "run_times": ["structure search with the learned potential PET-MAD and D3 (50 atoms): 80 s on 16 vCPUs (Intel Xeon).", "r²SCAN+rVV10 potentials and edges of a bulk crystal in our DFT code (2 atoms): 5 s on 16 vCPUs (Intel Xeon).", "HSE06 band edges of a bulk crystal in our DFT code (2 atoms): 6 s on 16 vCPUs (Intel Xeon).", "r²SCAN+rVV10 relaxation of a slab in our DFT code, 3 runs (24 to 50 atoms): 39 to 368 s each on 16 vCPUs (AMD EPYC, Intel Xeon).", "r²SCAN+rVV10 single point of a slab in our DFT code, 3 runs (24 to 50 atoms): 11 to 126 s each on 16 vCPUs (AMD EPYC)."]}